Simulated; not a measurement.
{"formula": "La2MnGa10", "space_group": "I4/mmm", "property": "orbital make-up of the electronic states", "method": {"name": "r²SCAN, with Löwdin's projections of the states", "program": "our DFT code", "known_error": "In our tests on 61 crystals, our DFT code and VASP agreed within 0.05 eV on a centre and 1 point on a share nine times in ten, but another choice of orbitals often changes a share by 10 to 60% of itself, and typically moves a centre by 0.1 eV, or by 0.3 for an early metal's d and 0.7 for a metal's p."}, "notes": ["Our DFT code projects the states on free atoms' orbitals, made orthogonal by Löwdin's method, and our own script averages over energy, so counts and shares are approximate.", "A shell's centre is the mean energy of the middle 80% of its filled states, over all its element's atoms, and its marks are the means around their 10% and 90% points. Its count includes its share of the bonds, so a formally empty shell has one too.", "Energies are from the Fermi level, and states are counted down to −12 eV, or −17 for La 5d, Ga 4s and Ga 4p. A shell may have gaps between its marks, so its centre is a mean and needn't be a level. Weight in a distant band can pull a mark far out, and the centre too.", "Densities of states are of both spins, and are converged to about 5%, except beside narrow peaks and in dips. Those at the Fermi level are averaged over about 0.1 eV, so beside a steep edge they take in its tail.", "The rest of the states lies in shells that aren't named, such as most elements' outer s, or in no orbital, as between the atoms. Most metals' empty p shells aren't projected on, so their neighbours' counts and shares take in part of that weight.", "The d shell of La is wide enough to take in part of the neighbours' states, so its weight in the filled states and at the Fermi level can be too high.", "The f shell of La is empty in the free atom, so its count is mixed in from other states, and its weight in the filled states and at the Fermi level depends much on the projection.", "The remaining notes are on the crystal's structure and ground state.", "r²SCAN can give a metal moments that are too large, or that the real one lacks, and can choose the wrong order."], "caution": "The crystal's structure or ground state is in some doubt; see the notes after the results.", "structure": {"cell": {"a": 4.342, "c": 26.897}, "sites": [["La", "4e", 0, 0, 0.1458], ["Mn", "2a", 0, 0, 0], ["Ga", "4d", 0, 0.5, 0.25], ["Ga", "4e", 0, 0, 0.3022], ["Ga", "4e", 0, 0, 0.3932], ["Ga", "8g", 0, 0.5, 0.052]], "relaxed_in": "r²SCAN", "starting_structure": "a guess, made by putting other elements into another crystal's structure, and relaxing or resizing it with learned potentials"}, "values": {"filled_shells": {"La 5d": {"electrons_per_atom": 2.1, "centre_eV": -2.83, "lower_mark_eV": -7.7, "upper_mark_eV": -0.6}, "La 4f": {"electrons_per_atom": 0.2, "centre_eV": -1.42, "lower_mark_eV": -4.8, "upper_mark_eV": -0.2}, "Mn 3d": {"electrons_per_atom": 5.7, "centre_eV": -2.58, "lower_mark_eV": -4.1, "upper_mark_eV": -0.8}, "Ga 4s": {"electrons_per_atom": 1.0, "centre_eV": -6.81, "lower_mark_eV": -10.0, "upper_mark_eV": -2.4}, "Ga 4p": {"electrons_per_atom": 2.1, "centre_eV": -3.67, "lower_mark_eV": -8.4, "upper_mark_eV": -0.9}}, "states_at_the_fermi_level_per_eV_per_atom": 0.28, "mean_states_per_eV_per_atom_in_ranges_from_the_fermi_level": {"−1.5 to 0 eV": 0.35, "−0.3 to 0 eV": 0.27, "0 to 0.3 eV": 0.29, "0 to 1.5 eV": 0.55}, "shares_at_the_fermi_level_percent": {"Ga 4p": 47, "La 5d": 15, "Ga 4s": 14, "Mn 3d": 13, "La 4f": 7, "the rest": 4}, "states_at_the_fermi_level_per_eV_per_atom_of_its_element": {"La 5d": 0.27, "La 4f": 0.13, "Mn 3d": 0.48, "Ga 4s": 0.052, "Ga 4p": 0.17}}, "ground_state": {"method": "r²SCAN", "program": "our DFT code", "energy_above_hull_meV_per_atom": 12, "magnetic_order": "ferromagnetic", "kind_of_order_is_decided_in_this_method": false}, "notes_on_the_results": {"notes": ["Within 1.5 eV of the Fermi level the density of states, per eV and atom and averaged over about 0.1 eV, is highest (0.90) at the upper end of that range. Within 1.5 eV of the Fermi level it is lowest (0.25) at −0.05 eV.", "The remaining notes are on the crystal's structure and ground state.", "The magnetic order is undecided, since the lowest states are too close to rank with confidence."]}, "run_times": {"this_property": ["Our DFT code, r²SCAN single point with density of states, 2 runs (13 atoms, 15×15×15 k-mesh for the density of states, spin-polarised): 2.1 min (8×8×8 k-mesh) and 3.1 min (13×13×13 k-mesh) on 16 vCPUs (AMD EPYC)."]}}